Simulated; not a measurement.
{"material": "I4/mmm Cs₂HgO₂(101) on P2₁/m Bi₂In₄S₉(100)", "family": "junctions of semiconductors and insulators", "design": {"substrate": "Bi2In4S9", "film": "Cs2HgO2", "fit": 1}, "method": "One abrupt interface between two stoichiometric slabs in vacuum, at 0 K, with the film strained to the substrate. Indices are on the axes of each space group's standard setting. Each crystal was relaxed beforehand in r²SCAN+rVV10 in VASP. The learned potential PET-MAD ranked its faces and endings, and with D3 chose the arrangement, and but for magnetic metals and some other magnets set the film's thinning and inner displacements and each slab's far face, which DFT holds as they are. r²SCAN+rVV10 in our DFT code (PAW, 480 eV, dipole correction) relaxed up to 6 Å on each side of the interface, and the same atoms of each slab alone, for up to three pairs of endings. The values are those of the pair with the highest work of separation less the cost of its two cuts, which is the potential's less what the bare slabs gain in DFT. Band edges are those of the unstrained bulk crystals in HSE06, plus any spin–orbit shift from r²SCAN in VASP, lined up by the atoms' potentials in each slab's middle, and followed to the interface along any field there.", "check_against_measurements": {"summary": "The valence offsets were compared with published measurements on 103 pairs, whatever face was measured, and the conduction offsets on 40, many of them derived from measured gaps. They were 0.91 and 0.93 eV off (root mean square). Half of the valence offsets were within 0.38 eV, but 19 missed by over 1 eV, and the worst by 3.9 eV. Sorted afterwards, those with a face that is said to be made neutral by a partly filled plane, or with a warning of a field, did no better than predicting no change, and those with a gap of over 6 eV were about 1.2 eV off. The work and the dipole are unchecked. About a fifth of the library was added after this comparison: most of its magnets, ordered alloys and semimetals, every crystal of over 24 atoms, and those with Pr, Nd or a noble gas.", "properties": {"valence offset": {"bar": "missed, with a mean error in a change of 0.92 eV, against a bar of 0.35 and 1.76 for predicting no change", "least_change_taken_as_resolved": "0.95 eV"}, "conduction offset": {"bar": "missed, with a mean error in a change of 0.70 eV, against a bar of 0.35 and 1.42 for predicting no change", "least_change_taken_as_resolved": "0.95 eV"}}}, "warnings": ["Only those faces of Bi₂In₄S₉ that have small cells were tried, so it may have one of lower energy.", "Nothing tests how far the two crystals would react in time, or whether this interface could be grown. Other faces, endings or oxygen contents can give very different values."], "caution": "Some of these results are doubtful; see the notes after them.", "substrate": {"formula": "Bi2In4S9", "space_group": "P2_1/m", "lattice_lengths_A": [11.127, 3.925, 16.244], "face": "(100)", "cells_in_the_ending": 1, "outer_planes_before_relaxing": "S₂, In₂ at 1.4 Å, S at 2.4 Å, S at 2.9 Å (the cut goes through a plane of S₃, and leaves it partly filled, with S₂)", "on_the_relaxed_bare_face": "each element's outermost atom lies at a depth of 0.0 Å for S, 0.9 Å for In and 5.3 Å for Bi", "hse06_gap_eV": 2.3, "r2scan_rvv10_gap_without_spin_orbit_coupling_eV": 2.06, "spin_orbit_coupling_included": true, "bare_ionisation_energy_eV": 7.44, "bare_electron_affinity_eV": 5.14}, "film": {"formula": "Cs2HgO2", "space_group": "I4/mmm", "lattice_lengths_A": [4.358, 4.358, 14.579], "face": "(101)", "cells_in_the_ending": 1, "outer_planes_before_relaxing": "Cs, O at 0.8 Å, Hg at 1.4 Å, O at 2.0 Å", "on_the_relaxed_bare_face": "each element's outermost atom lies at a depth of 0.0 Å for Cs, 1.0 Å for O and 1.3 Å for Hg", "note": "The lattice lengths are the unstrained crystal's, and the bare levels the strained film's.", "hse06_gap_eV": 3.41, "r2scan_rvv10_gap_without_spin_orbit_coupling_eV": 2.44, "spin_orbit_coupling_included": true, "bare_ionisation_energy_eV": 3.86, "bare_electron_affinity_eV": 0.45}, "fit": "4 cells of Cs₂HgO₂(101) on 2 of Bi₂In₄S₉(100), with [11-1] along [010], in 127.5 Å² and 220 atoms; the film is strained by +0.8% and −4.6% in the plane and +3.6% along its normal", "values": {"valence_offset_eV": 1.48, "conduction_offset_eV": 2.58, "work_of_separation_J_per_m2": 0.38, "shortest_distance_across_A": 2.07, "interface_dipole_eV": -2.1, "alignment": "staggered (type II), with the lower conduction edge in Bi₂In₄S₉ and the higher valence edge in Cs₂HgO₂"}, "standard_errors": {}, "definitions": {"valence_offset_eV": "The film's valence edge less the substrate's.", "conduction_offset_eV": "The film's conduction edge less the substrate's.", "work_of_separation_J_per_m2": "The energy to part the interface into two relaxed slabs, with the film still strained.", "shortest_distance_across_A": "The shortest distance between an atom of the substrate and one of the film.", "interface_dipole_eV": "How far joining raises the film's levels against the substrate's, from where a common vacuum level puts them."}, "search": ["the learned potential PET-MAD, with D3's dispersion, relaxed 32 placings, and has a work of separation of 0.29 J/m² for this one", "Bi₂In₄S₉ ends, before relaxing and in one cell of its face, in S₂, In₂ at 1.4 Å, S at 2.4 Å, S at 2.9 Å (the cut goes through a plane of S₃, and leaves it partly filled, with S₂)", "Cs₂HgO₂ ends, before relaxing and in one cell of its face, in Cs, O at 0.8 Å, Hg at 1.4 Å, O at 2.0 Å"], "other_endings": [], "bonding": "shortest distance across 2.07 Å (O–In, the film's atom first); contacts within 1.17 times their covalent radii and 0.7 Å of both atoms' shortest: O–In 0.8 per nm² at 2.07 Å, Cs–S 4.7 per nm² at 3.38–4.06 Å, Cs–In 0.8 per nm² at 3.95 Å", "structure": {"cell_A": [[-7.85, 0.0, 0.0], [-3.925, -16.244, 0.0], [0.0, 0.0, 60.48]], "symbols": "S S In In S S S In S In Bi Bi S S S S S S Bi Bi In S In S S S S S In In In In S S S S S In S In Bi Bi S S S S S S Bi Bi In S In S S S In In S S S S In In S S S In S In Bi Bi S S S S S S Bi Bi In S In S S S S S In In In In S S S S S In S In Bi Bi S S S S S S Bi Bi In S In S S S In In S S Cs O Hg O Cs Cs O Hg O Cs Cs O Hg O Cs Cs O Hg O Cs Cs O Hg O Cs Cs O Hg O Cs Cs O Hg O Cs Cs O Hg O Cs Cs O Hg O Cs Cs O Hg O Cs Cs O Hg O Cs Cs O Hg O Cs Cs O Hg O Cs Cs O Hg O Cs Cs O Hg O Cs Cs O Hg O Cs Cs O Hg O Cs Cs O Hg O Cs Cs O Hg O Cs Cs O Hg O Cs", "substrate_atoms": 120, "positions_from_the_learned_potential_A": [[-6.9, -6.98, 7.1], [-4.92, -10.69, 6.76], [-6.88, -11.29, 8.17], [-4.94, -8.28, 7.73], [-6.88, -13.64, 8.87], [-6.87, -9.27, 9.61], [-4.91, -0.3, 10.49], [-4.92, -13.96, 10.51], [-4.9, -11.81, 11.84], [-6.86, -10.22, 11.92], [-6.87, -6.05, 12.04], [-6.87, -0.71, 12.3], [-4.9, -8.28, 12.43], [-4.91, -4.25, 12.38], [-6.87, -14.4, 12.51], [-4.91, -0.18, 14.48], [-6.87, -10.42, 14.55], [-6.87, -6.3, 14.61], [-4.91, -13.84, 14.66], [-4.91, -8.65, 15.0], [-4.91, -4.43, 15.05], [-6.87, -2.83, 15.16], [-6.87, -0.68, 16.44], [-6.87, -14.32, 16.47], [-4.91, -5.01, 17.57], [-6.87, -8.33, 17.62], [-4.91, -11.51, 17.65], [-4.91, -0.84, 18.09], [-6.87, -12.4, 18.88], [-6.87, -6.14, 18.96], [-4.91, -9.27, 19.12], [-4.91, -3.01, 19.2], [-6.87, -14.57, 19.99], [-6.87, -3.9, 20.43], [-4.91, -7.08, 20.46], [-6.87, -10.4, 20.51], [-4.91, -1.09, 21.61], [-4.91, -14.74, 21.64], [-4.91, -12.58, 22.92], [-6.87, -10.98, 23.03], [-6.87, -6.76, 23.08], [-6.87, -1.57, 23.42], [-4.91, -9.11, 23.47], [-4.91, -4.99, 23.53], [-6.87, -15.23, 23.6], [-4.89, -1.05, 25.62], [-6.86, -11.16, 25.72], [-6.9, -7.14, 25.65], [-4.9, -14.7, 25.75], [-4.91, -9.39, 26.03], [-4.98, -5.21, 26.08], [-6.93, -3.7, 26.55], [-6.8, -1.37, 27.62], [-6.85, -15.03, 27.59], [-4.82, -6.35, 28.34], [-4.81, -1.74, 29.25], [-6.51, -7.09, 30.16], [-4.59, -4.18, 29.52], [-6.57, -4.65, 31.09], [-4.5, -8.42, 30.95], [-2.97, -6.98, 7.1], [-8.85, -10.69, 6.76], [-2.96, -11.29, 8.17], [-8.86, -8.28, 7.73], [-10.8, -13.64, 8.87], [-2.95, -9.27, 9.61], [-0.98, -0.3, 10.49], [-8.84, -13.96, 10.51], [-8.83, -11.81, 11.84], [-2.94, -10.22, 11.92], [-2.94, -6.05, 12.04], [-2.94, -0.71, 12.3], [-8.83, -8.28, 12.43], [-8.83, -4.25, 12.38], [-10.79, -14.4, 12.51], [-0.98, -0.18, 14.48], [-2.94, -10.42, 14.55], [-2.94, -6.3, 14.61], [-8.83, -13.84, 14.66], [-8.83, -8.65, 15.0], [-8.83, -4.43, 15.05], [-2.94, -2.83, 15.16], [-2.94, -0.68, 16.44], [-10.79, -14.32, 16.47], [-8.83, -5.01, 17.57], [-2.94, -8.33, 17.62], [-8.83, -11.51, 17.65], [-0.98, -0.84, 18.09], [-10.79, -12.4, 18.88], [-2.94, -6.14, 18.96], [-8.83, -9.27, 19.12], [-0.98, -3.01, 19.2], [-10.79, -14.57, 19.99], [-2.94, -3.9, 20.43], [-8.83, -7.08, 20.46], [-2.94, -10.4, 20.51], [-0.98, -1.09, 21.61], [-8.83, -14.74, 21.64], [-8.83, -12.58, 22.92], [-2.94, -10.98, 23.03], [-2.94, -6.76, 23.08], [-2.94, -1.57, 23.42], [-8.83, -9.11, 23.47], [-8.83, -4.99, 23.53], [-10.79, -15.23, 23.6], [-0.98, -1.05, 25.61], [-2.95, -11.16, 25.72], [-2.93, -7.14, 25.65], [-8.83, -14.71, 25.76], [-8.83, -9.38, 26.03], [-8.88, -5.27, 26.13], [-2.98, -3.78, 26.8], [-2.87, -1.34, 27.57], [-10.78, -15.06, 27.59], [-8.71, -6.32, 28.52], [-0.91, -1.73, 29.26], [-2.45, -7.2, 30.48], [-8.6, -4.12, 29.76], [-2.75, -4.71, 31.16], [-8.28, -8.36, 31.27], [-11.31, -15.32, 53.72], [-5.89, -14.47, 52.71], [-7.76, -14.04, 52.4], [-9.66, -13.6, 51.98], [-4.43, -12.71, 50.85], [-8.82, -11.65, 49.51], [-4.55, -14.69, 48.64], [-6.39, -14.55, 47.95], [-8.23, -14.39, 47.26], [-10.9, -13.2, 46.53], [-7.54, -12.15, 45.04], [-11.2, -15.02, 44.32], [-5.18, -14.88, 43.63], [-7.02, -14.72, 42.94], [-9.69, -13.54, 42.21], [-6.33, -12.49, 40.72], [-9.01, -11.29, 40.0], [-3.98, -15.22, 39.3], [-5.83, -14.94, 38.74], [-8.44, -14.01, 37.73], [-5.05, -12.85, 36.45], [-7.67, -12.1, 35.34], [-10.56, -15.57, 34.9], [-4.59, -15.12, 34.65], [-7.02, -14.32, 33.48], [-10.33, -11.25, 53.72], [-4.91, -10.41, 52.71], [-6.78, -9.98, 52.4], [-8.68, -9.54, 51.98], [-3.45, -8.65, 50.85], [-7.84, -7.59, 49.51], [-3.57, -10.62, 48.64], [-5.41, -10.49, 47.95], [-7.25, -10.33, 47.26], [-9.91, -9.14, 46.53], [-6.56, -8.09, 45.04], [-10.22, -10.96, 44.32], [-4.2, -10.82, 43.63], [-6.04, -10.66, 42.94], [-8.71, -9.48, 42.21], [-5.35, -8.43, 40.72], [-8.03, -7.23, 40.0], [-2.99, -11.15, 39.3], [-4.86, -10.88, 38.76], [-7.44, -9.96, 37.73], [-4.0, -8.83, 36.44], [-6.67, -8.02, 35.53], [-9.55, -11.61, 34.96], [-3.57, -11.15, 34.72], [-6.02, -10.27, 33.5], [-9.35, -7.19, 53.72], [-3.93, -6.35, 52.71], [-5.8, -5.92, 52.4], [-7.7, -5.48, 51.98], [-2.47, -4.59, 50.85], [-6.85, -3.53, 49.51], [-2.59, -6.56, 48.64], [-4.43, -6.43, 47.95], [-6.26, -6.27, 47.26], [-8.93, -5.08, 46.53], [-5.58, -4.03, 45.04], [-9.23, -6.9, 44.32], [-3.22, -6.76, 43.63], [-5.06, -6.6, 42.94], [-7.73, -5.42, 42.21], [-4.37, -4.36, 40.72], [-7.05, -3.17, 40.0], [-2.01, -7.09, 39.3], [-3.87, -6.8, 38.74], [-6.45, -5.86, 37.75], [-3.01, -4.67, 36.4], [-5.71, -3.77, 35.42], [-8.53, -7.51, 35.05], [-2.54, -7.01, 34.76], [-5.04, -6.27, 33.77], [-8.37, -3.13, 53.72], [-2.94, -2.29, 52.71], [-4.82, -1.86, 52.4], [-6.72, -1.42, 51.98], [-1.49, -0.53, 50.85], [-9.8, -15.71, 49.51], [-1.61, -2.5, 48.64], [-3.45, -2.37, 47.95], [-5.28, -2.21, 47.26], [-7.95, -1.02, 46.53], [-8.52, -16.21, 45.04], [-8.25, -2.84, 44.32], [-2.24, -2.7, 43.63], [-4.08, -2.54, 42.94], [-6.74, -1.35, 42.21], [-3.39, -0.3, 40.72], [-9.99, -15.35, 40.0], [-1.03, -3.03, 39.3], [-2.89, -2.73, 38.74], [-5.5, -1.8, 37.71], [-2.12, -0.65, 36.38], [-8.66, -16.0, 35.26], [-7.58, -3.33, 34.94], [-1.6, -2.89, 34.61], [-4.05, -2.18, 33.37]], "relaxed_positions_A": [[-6.9, -6.98, 7.1], [-4.92, -10.69, 6.76], [-6.88, -11.29, 8.17], [-4.94, -8.28, 7.73], [-6.88, -13.64, 8.87], [-6.87, -9.27, 9.61], [-4.91, -0.3, 10.49], [-4.92, -13.96, 10.51], [-4.9, -11.81, 11.84], [-6.86, -10.22, 11.92], [-6.87, -6.05, 12.04], [-6.87, -0.71, 12.3], [-4.9, -8.28, 12.43], [-4.91, -4.25, 12.38], [-6.87, -14.4, 12.51], [-4.91, -0.18, 14.48], [-6.87, -10.42, 14.55], [-6.87, -6.3, 14.61], [-4.91, -13.84, 14.66], [-4.91, -8.65, 15.0], [-4.91, -4.43, 15.05], [-6.87, -2.83, 15.16], [-6.87, -0.68, 16.44], [-6.87, -14.32, 16.47], [-4.91, -5.01, 17.57], [-6.87, -8.33, 17.62], [-4.91, -11.51, 17.65], [-4.91, -0.84, 18.09], [-6.87, -12.4, 18.88], [-6.87, -6.14, 18.96], [-4.91, -9.27, 19.12], [-4.91, -3.01, 19.2], [-6.87, -14.57, 19.99], [-6.87, -3.9, 20.43], [-4.91, -7.08, 20.46], [-6.87, -10.4, 20.51], [-4.91, -1.09, 21.61], [-4.91, -14.74, 21.64], [-4.91, -12.58, 22.92], [-6.87, -10.98, 23.03], [-6.87, -6.76, 23.08], [-6.87, -1.57, 23.42], [-4.91, -9.11, 23.47], [-4.91, -4.99, 23.53], [-6.87, -15.23, 23.6], [-4.88, -1.03, 25.58], [-6.86, -11.17, 25.7], [-6.87, -7.16, 25.65], [-4.88, -14.7, 25.79], [-4.89, -9.37, 26.03], [-4.93, -5.16, 26.14], [-6.88, -3.58, 26.21], [-6.79, -1.47, 27.61], [-6.84, -15.09, 27.61], [-4.79, -6.2, 28.39], [-4.78, -1.8, 29.2], [-6.61, -6.96, 30.21], [-4.63, -4.2, 29.79], [-6.66, -4.54, 31.23], [-4.66, -8.29, 31.04], [-2.97, -6.98, 7.1], [-8.85, -10.69, 6.76], [-2.96, -11.29, 8.17], [-8.86, -8.28, 7.73], [-10.8, -13.64, 8.87], [-2.95, -9.27, 9.61], [-0.98, -0.3, 10.49], [-8.84, -13.96, 10.51], [-8.83, -11.81, 11.84], [-2.94, -10.22, 11.92], [-2.94, -6.05, 12.04], [-2.94, -0.71, 12.3], [-8.83, -8.28, 12.43], [-8.83, -4.25, 12.38], [-10.79, -14.4, 12.51], [-0.98, -0.18, 14.48], [-2.94, -10.42, 14.55], [-2.94, -6.3, 14.61], [-8.83, -13.84, 14.66], [-8.83, -8.65, 15.0], [-8.83, -4.43, 15.05], [-2.94, -2.83, 15.16], [-2.94, -0.68, 16.44], [-10.79, -14.32, 16.47], [-8.83, -5.01, 17.57], [-2.94, -8.33, 17.62], [-8.83, -11.51, 17.65], [-0.98, -0.84, 18.09], [-10.79, -12.4, 18.88], [-2.94, -6.14, 18.96], [-8.83, -9.27, 19.12], [-0.98, -3.01, 19.2], [-10.79, -14.57, 19.99], [-2.94, -3.9, 20.43], [-8.83, -7.08, 20.46], [-2.94, -10.4, 20.51], [-0.98, -1.09, 21.61], [-8.83, -14.74, 21.64], [-8.83, -12.58, 22.92], [-2.94, -10.98, 23.03], [-2.94, -6.76, 23.08], [-2.94, -1.57, 23.42], [-8.83, -9.11, 23.47], [-8.83, -4.99, 23.53], [-10.79, -15.23, 23.6], [-0.98, -1.01, 25.57], [-2.94, -11.18, 25.7], [-2.92, -7.15, 25.66], [-8.81, -14.71, 25.79], [-8.84, -9.36, 26.03], [-8.79, -5.25, 26.21], [-2.9, -3.66, 26.32], [-2.85, -1.44, 27.55], [-10.77, -15.13, 27.61], [-8.69, -6.22, 28.53], [-0.91, -1.79, 29.2], [-2.61, -7.2, 31.81], [-8.72, -4.16, 29.88], [-2.78, -4.58, 31.41], [-8.28, -8.27, 31.44], [-11.37, -15.31, 53.64], [-5.94, -14.47, 52.63], [-7.82, -14.04, 52.31], [-9.71, -13.6, 51.89], [-4.49, -12.71, 50.76], [-8.87, -11.65, 49.42], [-4.61, -14.69, 48.56], [-6.44, -14.55, 47.87], [-8.28, -14.39, 47.18], [-10.95, -13.2, 46.45], [-7.59, -12.15, 44.96], [-11.25, -15.02, 44.23], [-5.24, -14.88, 43.54], [-7.07, -14.72, 42.85], [-9.74, -13.54, 42.12], [-6.39, -12.49, 40.63], [-9.06, -11.29, 39.91], [-4.03, -15.22, 39.22], [-5.89, -14.91, 38.65], [-8.49, -13.98, 37.69], [-5.04, -12.85, 36.4], [-7.66, -12.09, 35.29], [-10.58, -15.58, 34.91], [-4.6, -15.11, 34.59], [-7.04, -14.39, 33.49], [-10.39, -11.25, 53.64], [-4.96, -10.41, 52.63], [-6.84, -9.98, 52.31], [-8.73, -9.54, 51.89], [-3.51, -8.65, 50.76], [-7.89, -7.59, 49.42], [-3.63, -10.62, 48.56], [-5.46, -10.49, 47.87], [-7.3, -10.33, 47.18], [-9.97, -9.14, 46.45], [-6.61, -8.09, 44.96], [-10.27, -10.96, 44.23], [-4.26, -10.82, 43.54], [-6.09, -10.66, 42.85], [-8.76, -9.48, 42.12], [-5.41, -8.43, 40.63], [-8.08, -7.23, 39.91], [-3.05, -11.15, 39.22], [-4.89, -10.81, 38.6], [-7.54, -9.97, 37.75], [-4.15, -8.78, 36.42], [-7.08, -7.98, 35.58], [-9.53, -11.52, 34.95], [-3.52, -10.95, 34.73], [-6.01, -10.37, 33.51], [-9.4, -7.19, 53.64], [-3.98, -6.35, 52.63], [-5.86, -5.92, 52.31], [-7.75, -5.48, 51.89], [-2.53, -4.59, 50.76], [-6.91, -3.53, 49.42], [-2.65, -6.56, 48.56], [-4.48, -6.43, 47.87], [-6.32, -6.27, 47.18], [-8.99, -5.08, 46.45], [-5.63, -4.03, 44.96], [-9.29, -6.9, 44.23], [-3.28, -6.76, 43.54], [-5.11, -6.6, 42.85], [-7.78, -5.42, 42.12], [-4.42, -4.36, 40.63], [-7.1, -3.17, 39.91], [-2.07, -7.09, 39.22], [-3.91, -6.8, 38.58], [-6.58, -5.8, 37.82], [-3.1, -4.73, 36.39], [-5.77, -3.79, 35.47], [-8.79, -7.6, 34.72], [-2.7, -7.11, 33.87], [-5.51, -6.23, 33.93], [-8.42, -3.13, 53.64], [-3.0, -2.29, 52.63], [-4.87, -1.86, 52.31], [-6.77, -1.42, 51.89], [-1.55, -0.53, 50.76], [-9.85, -15.71, 49.42], [-1.66, -2.5, 48.56], [-3.5, -2.37, 47.87], [-5.34, -2.21, 47.18], [-8.01, -1.02, 46.45], [-8.58, -16.21, 44.96], [-8.31, -2.84, 44.23], [-2.29, -2.7, 43.54], [-4.13, -2.54, 42.85], [-6.8, -1.35, 42.12], [-3.44, -0.3, 40.63], [-10.04, -15.35, 39.91], [-1.09, -3.03, 39.22], [-2.93, -2.79, 38.59], [-5.55, -1.73, 37.74], [-2.13, -0.63, 36.4], [-8.69, -16.03, 35.31], [-7.66, -3.36, 35.01], [-1.68, -2.97, 34.65], [-4.19, -2.14, 33.57]], "largest_force_eV_per_A": 0.023}, "notes_on_the_results": {"known_limit": "Our DFT code often warns that a k-mesh, which is shifted off Γ, lacks the crystal's symmetry. For 107 bulk crystals with that warning, the HSE06 gaps were within 0.1 eV of VASP's. Its effect on the slabs is untested. Bi₂In₄S₉'s gap here, which adds spin–orbit shifts from r²SCAN in VASP to HSE06's edges at a set of k-points, is probably wider than HSE06's own. ", "warnings": ["Bi₂In₄S₉'s bare levels, and so the dipole, are those of its partly filled plane, and may be far from a real surface's. So may the line-up, where the crystals hardly bond.", "The joined cell has rearranged, moving an atom of In in Bi₂In₄S₉ by 1.8 Å, and another search could end elsewhere.", "In the joined cell, through much of the slab of Cs₂HgO₂, some distances between neighbours have changed by about 0.3 Å beyond any strain, so it may no longer have the structure that is named."]}, "run_times": ["structure search with the learned potential PET-MAD and D3 (220 atoms): 372 s on 16 vCPUs (Intel Xeon).", "r²SCAN+rVV10 potentials and edges of a bulk crystal in our DFT code, 2 runs (5 to 30 atoms): 7 to 28 s each on 16 vCPUs (AMD EPYC).", "HSE06 band edges of a bulk crystal in our DFT code (30 atoms): 12 s on 60 vCPUs (AMD EPYC).", "HSE06 band edges of a bulk crystal in our DFT code (5 atoms): 11 s on 16 vCPUs (AMD EPYC).", "r²SCAN+rVV10 relaxation of a slab in our DFT code, 3 runs (100 to 220 atoms): 173 to 1,212 s each on 16 vCPUs (AMD EPYC, Intel Xeon).", "r²SCAN+rVV10 single point of a slab in our DFT code (220 atoms): 433 s on 60 vCPUs (Intel Xeon).", "r²SCAN+rVV10 single point of a slab in our DFT code, 2 runs (100 to 120 atoms): 107 to 235 s each on 16 vCPUs (AMD EPYC)."]}